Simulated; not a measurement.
{"formula": "ScMg2Rh4In", "space_group": "P4/mmm", "property": "orbital make-up of the electronic states", "method": {"name": "r²SCAN, with Löwdin's projections of the states", "program": "our DFT code", "known_error": "In our tests on 61 crystals, our DFT code and VASP agreed within 0.05 eV on a centre and 1 point on a share nine times in ten, but another choice of orbitals often changes a share by 10 to 60% of itself, and typically moves a centre by 0.1 eV, or by 0.3 for an early metal's d and 0.7 for a metal's p."}, "notes": ["Our DFT code projects the states on free atoms' orbitals, made orthogonal by Löwdin's method, and our own script averages over energy, so counts and shares are approximate.", "A shell's centre is the mean energy of the middle 80% of its filled states, over all its element's atoms, and its marks are the means around their 10% and 90% points. Its count includes its share of the bonds, so a formally empty shell has one too.", "Energies are from the Fermi level, and states are counted down to −12 eV, or −17 for Sc 3d, In 5s and In 5p. A shell may have gaps between its marks, so its centre is a mean and needn't be a level. Weight in a distant band can pull a mark far out, and the centre too.", "Densities of states are of both spins, and are converged to about 5%, except beside narrow peaks and in dips. Those at the Fermi level are averaged over about 0.1 eV, so beside a steep edge they take in its tail.", "The rest of the states lies in shells that aren't named, such as most elements' outer s, or in no orbital, as between the atoms. Most metals' empty p shells aren't projected on, so their neighbours' counts and shares take in part of that weight.", "The d shell of Sc is wide enough to take in part of the neighbours' states, so its weight in the filled states and at the Fermi level can be too high.", "These states are calculated without spin–orbit coupling, which would split In 5p."], "values": {"filled_shells": {"Sc 3d": {"electrons_per_atom": 1.8, "centre_eV": -2.32, "lower_mark_eV": -3.8, "upper_mark_eV": -0.7}, "Rh 4d": {"electrons_per_atom": 8.6, "centre_eV": -2.05, "lower_mark_eV": -3.6, "upper_mark_eV": -0.9}, "In 5s": {"electrons_per_atom": 1.2, "centre_eV": -6.29, "lower_mark_eV": -7.7, "upper_mark_eV": -2.3}, "In 5p": {"electrons_per_atom": 2.4, "centre_eV": -3.23, "lower_mark_eV": -5.1, "upper_mark_eV": -0.7}}, "states_at_the_fermi_level_per_eV_per_atom": 0.36, "mean_states_per_eV_per_atom_in_ranges_from_the_fermi_level": {"−1.5 to 0 eV": 1.15, "−0.3 to 0 eV": 0.42, "0 to 0.3 eV": 0.31, "0 to 1.5 eV": 0.27}, "shares_at_the_fermi_level_percent": {"Rh 4d": 58, "In 5p": 11, "Sc 3d": 8, "In 5s": 1, "the rest": 21}, "states_at_the_fermi_level_per_eV_per_atom_of_its_element": {"Sc 3d": 0.25, "Rh 4d": 0.42, "In 5s": 0.035, "In 5p": 0.33}}, "structure": {"cell": {"a": 4.439, "c": 6.32}, "sites": [["Sc", "1a", 0, 0, 0], ["Mg", "1b", 0, 0, 0.5], ["Mg", "1c", 0.5, 0.5, 0], ["Rh", "4i", 0, 0.5, 0.2488], ["In", "1d", 0.5, 0.5, 0.5]], "relaxed_in": "r²SCAN", "starting_structure": "a guess, made by putting other elements into another crystal's structure, and relaxing or resizing it with learned potentials"}, "ground_state": {"method": "r²SCAN", "program": "our DFT code", "energy_above_hull_meV_per_atom": 0, "magnetic_order": "none"}, "notes_on_the_results": {"notes": ["Within 1.5 eV of the Fermi level the density of states, per eV and atom and averaged over about 0.1 eV, is highest (2.00) at −1.20 eV. Within 1.5 eV of the Fermi level it is lowest (0.16) at +0.60 eV."]}, "run_times": {"this_property": ["Our DFT code, r²SCAN single point with density of states (8 atoms, 384 k-points, 2,475-point k-mesh for the density of states): 10 s on 16 vCPUs (AMD EPYC)."]}}